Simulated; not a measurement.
{"material": "amorphous Ge₂₈Sb₁₇S₅₅", "family": "chalcogenide glasses", "design": {"Ge": 28, "As": 0, "Sb": 17, "Si": 0, "Ga": 0, "chalcogens": {"S": 100}}, "nominal_atomic_percent": {"Ge": 28, "Sb": 17, "S": 55.0}, "method": "One small cell of this glass, which a learned potential quenched from the melt. r²SCAN-D3 in the DFT code relaxed the atoms without spin, in a cell whose volume the potential had set, and HSE06 was run on the result. A gap lies between a cell's highest filled and lowest empty levels at Γ. The gap without tail states leaves about four orbitals per hundred atoms out of each band. The formation energy is from the elements' crystals, with no correction. The quench is many orders of magnitude faster than any real melt's, and the glass has no hydrogen or pores, so a deposited film may be denser or lighter. This composition may crystallise or unmix when it is really melted. In tests r²SCAN-D3 lowered the potential's resting cells by 20 to 75 meV/atom, so the potential's structures are approximate.", "check_against_measurements": "None of these values has been checked against measurements.", "atoms_in_the_cell": {"Ge": 23, "S": 45, "Sb": 14}, "shows_crystalline_order": false, "formation_energy_ev_per_atom": -0.193, "r2scan_gap_ev": 1.159, "r2scan_gap_without_tail_states_ev": 1.738, "hse06_gap_ev": 1.552, "hse06_gap_without_tail_states_ev": 2.197, "relaxation": {"converged": true, "steps": 17, "energy_change_ev": -4.198, "largest_force_left_ev_per_angstrom": 0.051}, "structure_from_the_learned_potential": {"cubic_cell_side_angstrom": 13.028, "positions_angstrom": {"Ge": [[4.371, 1.092, 9.521], [6.062, 5.951, 5.764], [0.619, 5.855, 5.918], [5.581, 12.948, 4.627], [7.617, 12.336, 8.08], [7.139, 7.925, 4.637], [0.273, 7.523, 0.492], [10.694, 4.097, 6.68], [0.174, 1.512, 1.336], [3.446, 2.375, 2.825], [2.784, 8.498, 7.176], [11.928, 1.189, 10.809], [2.194, 12.157, 2.951], [8.689, 9.423, 5.866], [3.66, 11.279, 9.303], [6.35, 6.824, 1.196], [10.917, 12.14, 8.015], [10.392, 12.357, 0.486], [3.302, 5.948, 0.105], [6.979, 10.33, 2.269], [9.846, 8.685, 0.515], [1.115, 11.577, 6.716], [0.357, 1.43, 4.82]], "S": [[11.476, 5.83, 5.125], [5.187, 9.792, 9.844], [0.795, 7.323, 7.562], [5.644, 9.375, 3.957], [2.627, 0.785, 1.153], [4.306, 12.76, 7.738], [3.321, 3.062, 9.206], [10.501, 2.554, 4.939], [1.384, 9.092, 1.672], [9.483, 11.556, 9.632], [1.778, 10.243, 8.68], [7.116, 10.222, 7.215], [4.341, 5.714, 7.254], [4.862, 11.143, 1.567], [5.378, 4.601, 4.077], [6.291, 1.668, 6.023], [0.473, 3.197, 3.16], [0.433, 2.749, 11.261], [7.988, 6.95, 2.753], [9.449, 0.034, 6.58], [11.737, 5.774, 10.281], [7.932, 4.755, 6.42], [1.201, 5.478, 0.725], [10.782, 10.545, 1.713], [11.325, 7.072, 1.419], [1.835, 6.528, 4.201], [5.662, 1.398, 2.61], [3.346, 7.077, 11.203], [8.331, 12.48, 12.631], [7.788, 12.266, 3.525], [6.409, 1.789, 10.092], [6.623, 8.25, 12.52], [12.926, 12.86, 3.031], [0.969, 3.87, 6.851], [10.024, 2.401, 11.003], [12.155, 12.402, 12.104], [6.798, 4.775, 0.443], [3.238, 12.786, 10.92], [2.138, 9.903, 5.213], [12.431, 0.59, 8.685], [11.048, 9.183, 11.415], [2.765, 0.835, 4.59], [11.907, 10.41, 6.977], [4.226, 7.062, 1.842], [10.273, 1.306, 1.62]], "Sb": [[4.356, 9.169, 12.094], [3.439, 3.505, 6.54], [0.045, 7.763, 10.851], [11.134, 4.112, 3.152], [9.888, 11.471, 4.57], [5.208, 0.185, 0.408], [8.471, 1.888, 0.012], [5.529, 4.094, 9.988], [0.443, 8.573, 3.881], [9.106, 9.046, 9.844], [7.399, 3.234, 4.504], [4.703, 3.726, 12.772], [10.499, 8.236, 7.441], [11.752, 4.259, 12.198]]}}, "structure_relaxed_by_dft": {"cubic_cell_side_angstrom": 13.028, "positions_angstrom": {"Ge": [[4.293, 1.078, 9.733], [6.084, 5.896, 5.629], [0.72, 5.881, 5.823], [5.523, 12.901, 4.777], [7.85, 12.335, 8.28], [7.037, 8.008, 4.749], [0.23, 7.43, 0.42], [10.353, 4.669, 6.946], [12.915, 1.628, 1.204], [3.38, 3.05, 3.46], [2.902, 8.524, 6.745], [12.022, 1.111, 10.663], [2.037, 12.534, 2.486], [8.738, 9.24, 6.066], [3.724, 11.224, 9.339], [6.469, 6.904, 1.268], [11.162, 12.077, 7.837], [10.286, 12.205, 0.361], [3.39, 5.913, 0.146], [6.996, 10.373, 2.408], [9.728, 8.532, 0.709], [1.298, 11.649, 6.577], [0.12, 1.334, 4.757]], "S": [[11.49, 6.026, 5.152], [5.298, 9.825, 9.992], [0.83, 7.537, 7.273], [5.517, 9.389, 4.041], [2.144, 1.241, 0.906], [4.427, 12.804, 7.914], [3.391, 3.083, 9.536], [10.435, 2.761, 5.425], [1.4, 9.053, 1.473], [9.871, 11.548, 9.556], [1.993, 10.128, 8.475], [7.204, 10.267, 7.391], [4.43, 5.477, 7.03], [5.0, 11.277, 1.572], [5.729, 4.715, 3.785], [6.352, 1.679, 6.102], [0.215, 3.249, 3.234], [0.604, 2.564, 11.125], [8.027, 7.11, 2.896], [9.493, 12.948, 6.55], [12.33, 5.641, 10.072], [7.951, 4.698, 6.318], [1.285, 5.413, 0.664], [10.863, 10.44, 1.55], [11.387, 7.016, 1.53], [1.856, 6.561, 4.049], [5.391, 1.582, 3.018], [3.511, 6.96, 11.222], [8.35, 12.059, 12.293], [7.653, 12.345, 3.692], [6.345, 1.66, 10.385], [6.765, 8.396, 12.626], [12.681, 12.906, 2.852], [1.091, 3.894, 6.665], [10.269, 2.456, 10.798], [12.164, 12.422, 12.117], [6.98, 4.881, 0.451], [3.131, 12.629, 10.984], [2.193, 10.122, 4.895], [12.605, 0.586, 8.543], [10.58, 8.597, 11.445], [2.457, 0.963, 4.441], [12.195, 10.607, 6.582], [4.304, 7.25, 1.757], [9.842, 0.999, 1.589]], "Sb": [[4.432, 9.113, 12.233], [3.508, 3.214, 6.25], [12.857, 7.885, 10.799], [10.997, 4.129, 3.512], [9.755, 11.368, 4.602], [5.203, 0.507, 0.752], [7.948, 1.361, 0.014], [5.444, 4.015, 10.511], [0.52, 8.646, 3.746], [8.817, 9.076, 9.642], [7.522, 3.038, 4.424], [4.795, 3.709, 0.295], [10.25, 7.805, 7.689], [11.882, 4.058, 11.948]]}}, "run_times": ["a learned potential's quench at 0.5 K/ps in LAMMPS, 4 melts to a run, 4 runs (400 atoms): 6,398 to 7,802 s each on 4 vCPUs (AMD EPYC).", "a learned potential's quench of 6 small cells in LAMMPS (82 atoms): 277 s on 4 vCPUs (AMD EPYC).", "r²SCAN-D3 relaxation, 6 runs (82 atoms): 118 to 686 s each on 16 vCPUs (AMD EPYC, Intel Xeon).", "r²SCAN-D3 single point, 6 runs (82 atoms): 7 to 17 s each on 16 vCPUs (AMD EPYC, Intel Xeon).", "HSE06 single point, 6 runs (82 atoms): 14 to 41 s each on 16 vCPUs (AMD EPYC, Intel Xeon)."]}